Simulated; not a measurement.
{"series": "O at the Σ13 (510)[001] symmetric tilt boundary of bcc metals", "what_changes": "the host", "about": "These values are gathered from the members' own records, and the series may have further members that aren't given here. A pair of members is compared in the methods that have both. The methods disagree on it if two put it in opposite orders, each by more than any stated margin, and it's otherwise too close to tell if one is within that margin. Signs are counted likewise. A percentage is null where the mean size is within the margin. Agreement between methods doesn't show that they're right.", "quantities": [{"quantity": "segregation energy, in eV: the guest's lowest form at the boundary less its lowest in the bulk, so negative where it's bound", "methods_and_checks": ["r²SCAN relaxations, from a learned potential's search, with the other methods as single points on those structures, scaled to their own lattices. They're at 0 K, with one guest in a small periodic cell. In our tests on 14 cases in metals, twice the area moved the lowest segregation energy by 0.04 eV on average (6% of the mean size, and at most 0.20 eV), and the change in the work of separation by 0.05 eV on average (5% of the mean size, and at most 0.39 eV). Harder searches on other potentials found a form over 0.05 eV lower, in the bulk or at the boundary, in none of 40 random cases, and on the faces in 1 of 40. This sort missed its lab check, of segregation energies in metals. Differences between guests' enthalpies in one metal were off by 0.43 eV, or 139% of their measured size. The median of three of our higher-energy boundaries stood for a polycrystal. Ours is the lowest site's energy at 0 K, while a measurement is made hot, and averages over many sites."], "members": [{"member": "Mo", "r²SCAN": -2.62, "PBEsol": -2.52, "RPBE": -2.42}, {"member": "W", "r²SCAN": -3.44, "PBEsol": -3.21, "RPBE": -3.15}], "agreement": {"margin": 0.05, "all methods": {"on_each_member's_sign": {"agree": 2, "disagree": 0}, "on_each_pair's_order": {"agree": 1, "disagree": 0}}, "PBEsol against r²SCAN": {"on_each_member's_sign": {"agree": 2, "disagree": 0}, "on_each_pair's_order": {"agree": 1, "disagree": 0}, "mean_difference": 0.165, "mean_absolute_difference_as_percent_of_the_mean_size": 5.4, "mean_absolute_difference_in_changes_between_members_as_percent_of_their_mean_size": 15.9}, "RPBE against r²SCAN": {"on_each_member's_sign": {"agree": 2, "disagree": 0}, "on_each_pair's_order": {"agree": 1, "disagree": 0}, "mean_difference": 0.245, "mean_absolute_difference_as_percent_of_the_mean_size": 8.1, "mean_absolute_difference_in_changes_between_members_as_percent_of_their_mean_size": 11.0}}}, {"quantity": "change in the ideal work of separation, in eV for each guest, when the boundary is parted into two free faces, with the guest in its lowest form on or just under either face", "methods_and_checks": ["r²SCAN relaxations, from a learned potential's search, with the other methods as single points on those structures, scaled to their own lattices. They're at 0 K, with one guest in a small periodic cell. In our tests on 14 cases in metals, twice the area moved the lowest segregation energy by 0.04 eV on average (6% of the mean size, and at most 0.20 eV), and the change in the work of separation by 0.05 eV on average (5% of the mean size, and at most 0.39 eV). Harder searches on other potentials found a form over 0.05 eV lower, in the bulk or at the boundary, in none of 40 random cases, and on the faces in 1 of 40. This sort passed its lab check, of the sign of a guest's effect on cohesion in metals. Most of those measurements are loose, and the size of the change is unchecked."], "members": [{"member": "Mo", "r²SCAN": -1.61, "PBEsol": -1.6, "RPBE": -1.75}, {"member": "W", "r²SCAN": -2.13, "PBEsol": -2.01, "RPBE": -2.19}], "agreement": {"margin": 0.05, "all methods": {"on_each_member's_sign": {"agree": 2, "disagree": 0}, "on_each_pair's_order": {"agree": 1, "disagree": 0}}, "PBEsol against r²SCAN": {"on_each_member's_sign": {"agree": 2, "disagree": 0}, "on_each_pair's_order": {"agree": 1, "disagree": 0}, "mean_difference": 0.065, "mean_absolute_difference_as_percent_of_the_mean_size": 3.5, "mean_absolute_difference_in_changes_between_members_as_percent_of_their_mean_size": 21.2}, "RPBE against r²SCAN": {"on_each_member's_sign": {"agree": 2, "disagree": 0}, "on_each_pair's_order": {"agree": 1, "disagree": 0}, "mean_difference": -0.1, "mean_absolute_difference_as_percent_of_the_mean_size": 5.3, "mean_absolute_difference_in_changes_between_members_as_percent_of_their_mean_size": 15.4}}}]}